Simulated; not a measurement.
{"subject": "Segregation of N to the (10-11)[1-210] symmetric tilt boundary of Ru (hcp)", "series": ["Guests at the (10-11)[1-210] symmetric tilt boundary of Ru (hcp), in which the guest changes", "N at the grain boundaries of Ru (hcp), in which the boundary changes", "N at the (10-11)[1-210] symmetric tilt boundary of hcp metals, in which the host changes"], "method": "Plane-wave PAW r²SCAN, at a cutoff of 510 eV, with no spin–orbit coupling, zero-point energy or entropy. The periodic cell has 140 sites and one guest for every 0.66 nm² of the boundary, 8.3 Å from its images. Its size is fixed, and its second boundary, whose atoms are held, is 14.4 Å away. The learned potential PET-MAD proposed forms at the boundary from 47 starts. r²SCAN relaxed 7 of those forms, mostly the likeliest to be lowest. The perfect crystal, in a cell of 96 sites, was searched likewise. The starts had the guest both on sites and in holes, and an atom that it replaces goes to the perfect crystal. A guest beside a vacancy wasn't tried, and a large one may lie lower there. Relaxations ran to 0.015 eV/Å, looser than the program's default, on 6 k-points with a Gaussian smearing of 0.25 eV. Each energy is a single point on 29 k-points, at a smearing of 0.15 eV, with a search for lower electronic states, extrapolated to no smearing. In those the program solves a few k-points and interpolates to the rest, which isn't its default, and the search's trials take a coarser mesh. The other cells' meshes are about as dense. The other methods are such single points on r²SCAN's lowest structures, scaled to their own volume of Ru: PBEsol (480 eV, lengths × 0.9954) and RPBE (480 eV, lengths × 1.0116). Neighbours are an element's atoms up to 1.25 times as far as its nearest. A segregation energy is a form's energy less that of the guest's lowest form in the perfect crystal, so a negative one means that the boundary binds it. Whether the guest would dissolve or precipitate isn't tested.", "known_errors": "In our tests on 14 cases in metals, twice the area moved the lowest segregation energy by 0.04 eV on average (6% of the mean size, and at most 0.20 eV), and the change in the work of separation by 0.05 eV on average (5% of the mean size, and at most 0.39 eV). Harder searches on other potentials found a form over 0.05 eV lower, in the bulk or at the boundary, in none of 40 random cases, and on the faces in 1 of 40.", "lab_check": "This sort missed its lab check, of segregation energies in metals. Differences between guests' enthalpies in one metal were off by 0.43 eV, or 139% of their measured size. The median of three of our higher-energy boundaries stood for a polycrystal. Ours is the lowest site's energy at 0 K, while a measurement is made hot, and averages over many sites.", "clean_boundary": {"method": "r²SCAN", "crystal": "hcp", "disorientation_deg": 57.59, "energy_J_m2": 0.591, "excess_volume_A": 0.06, "work_of_separation_J_m2": 5.73, "roomiest_hole_radius_A": 1.89, "roomiest_hole_radius_in_the_bulk_A": 1.89, "repeat_in_coincidence_cells": 1, "found_by": "A search of 1,969 trials on interatomic potentials, ranked by the learned PET-MAD, varied the grains' slide, the boundary's number of atoms and its repeat, at the crystal's composition. r²SCAN relaxed the lowest candidates, and this is the lowest of those that ended soundly, or the simplest that ties with it."}, "in_the_perfect_crystal": [{"form": "interstitial", "r²SCAN": {"nearest_site_of_the_clean_cell_A": 1.89, "guest_to_neighbours_A": {"Ru": [2.0, 2.01, 2.01, 2.01, 2.01, 2.01]}, "guest_Voronoi_volume_A3": 8.1, "largest_move_of_the_host_A": 0.12, "guest_Bader_charge_e": -1.13}}, {"form": "interstitial", "r²SCAN": {"nearest_site_of_the_clean_cell_A": 1.5, "guest_to_neighbours_A": {"Ru": [1.84, 1.87, 1.87, 1.87]}, "guest_Voronoi_volume_A3": 9.5, "largest_move_of_the_host_A": 0.33, "guest_Bader_charge_e": -0.99, "above_the_lowest_eV": 0.19}}], "at_the_boundary": [{"form": "interstitial, 1.6 Å from the plane", "such_places_per_nm2": 15.21, "r²SCAN": {"nearest_site_of_the_clean_cell_A": 1.55, "guest_to_neighbours_A": {"Ru": [1.91, 2.01, 2.01, 2.03, 2.03]}, "guest_Voronoi_volume_A3": 9.0, "largest_move_of_the_host_A": 0.36, "guest_Bader_charge_e": -1.06, "segregation_energy_eV": -0.69}}, {"form": "interstitial, 1.0 Å from the plane", "such_places_per_nm2": 15.21, "r²SCAN": {"nearest_site_of_the_clean_cell_A": 1.6, "guest_to_neighbours_A": {"Ru": [1.89, 1.9, 1.9, 1.93]}, "guest_Voronoi_volume_A3": 9.8, "largest_move_of_the_host_A": 0.28, "guest_Bader_charge_e": -1.0, "segregation_energy_eV": -0.48}}, {"form": "interstitial, 1.1 Å from the plane", "such_places_per_nm2": 15.21, "r²SCAN": {"nearest_site_of_the_clean_cell_A": 1.64, "guest_to_neighbours_A": {"Ru": [1.91, 1.95, 1.95, 2.04, 2.04]}, "guest_Voronoi_volume_A3": 8.8, "largest_move_of_the_host_A": 0.28, "guest_Bader_charge_e": -1.06, "segregation_energy_eV": -0.42}}, {"form": "interstitial, 2.6 Å from the plane", "such_places_per_nm2": 15.21, "r²SCAN": {"nearest_site_of_the_clean_cell_A": 1.47, "guest_to_neighbours_A": {"Ru": [1.86, 1.88, 1.88, 1.89]}, "guest_Voronoi_volume_A3": 9.6, "largest_move_of_the_host_A": 0.4, "guest_Bader_charge_e": -0.98, "segregation_energy_eV": -0.15}}, {"form": "interstitial, 3.0 Å from the plane", "such_places_per_nm2": 15.21, "r²SCAN": {"nearest_site_of_the_clean_cell_A": 1.87, "guest_to_neighbours_A": {"Ru": [2.0, 2.0, 2.02, 2.03, 2.03, 2.04]}, "guest_Voronoi_volume_A3": 8.2, "largest_move_of_the_host_A": 0.18, "guest_Bader_charge_e": -1.13, "segregation_energy_eV": -0.09}}, {"form": "interstitial, on the plane", "such_places_per_nm2": 7.6, "r²SCAN": {"nearest_site_of_the_clean_cell_A": 1.75, "guest_to_neighbours_A": {"Ru": [1.94, 1.94, 2.02, 2.03, 2.05, 2.06]}, "guest_Voronoi_volume_A3": 8.2, "largest_move_of_the_host_A": 0.2, "guest_Bader_charge_e": -1.12, "segregation_energy_eV": 0.11}}], "lowest_form": {"segregation_energy_eV": {"r²SCAN": -0.69, "PBEsol": -0.7, "RPBE": -0.63}, "agreement": "The methods agree on the sign. In r²SCAN, PBEsol and RPBE the boundary binds the guest. They span 0.07 eV, or 10% of the largest."}, "cohesion": {"method": "The cell is parted at the weakest cut that was found for the clean boundary (others may be as weak) by 13 Å of vacuum, with a dipole correction, and relaxed. The change in the work of separation is the guest's energy on the faces less that in its lowest form at the boundary (Rice and Wang's measure), so a positive one strengthens it and a negative one embrittles it. This is ideal brittle parting, with no plasticity, and it matters only as far as the guest gathers there. r²SCAN relaxed 3 of the potential's forms on the faces.", "lab_check": "This sort passed its lab check, of the sign of a guest's effect on cohesion in metals. Most of those measurements are loose, and the size of the change is unchecked.", "with_the_guest_in_its_lowest_form_on_or_just_under_either_face": {"form": "added, 0.7 Å beyond the outermost plane of a face", "r²SCAN": {"guest_to_neighbours_A": {"Ru": [2.01, 2.01, 2.1, 2.1]}, "largest_move_of_the_host_A": 0.07, "guest_Bader_charge_e": -1.01, "change_in_work_function_eV": 0.05, "segregation_energy_eV": -2.98}, "change_in_work_of_separation_eV_per_guest": {"r²SCAN": -2.29, "PBEsol": -2.3, "RPBE": -2.21}, "at_this_coverage": {"r²SCAN": {"J_m2": -0.56, "percent_of_the_clean_work": -9.7}}, "agreement": "The methods agree on the sign. In r²SCAN, PBEsol and RPBE it lowers the work of separation of the boundary. They span 0.09 eV, or 4% of the largest."}, "with_the_guest_left_where_that_cut_finds_it": "the same form"}, "structure": {"about": "The lowest form at the boundary, relaxed in r²SCAN, in Å, from the guest outwards. The boundary is normal to z.", "cell": [[6.76, -4.863, 0.0], [6.76, 4.863, 0.0], [0.0, 0.0, 28.861]], "atoms": "N 0.00 0.00 0.00; Ru 0.00 0.03 1.91; Ru 1.41 -1.19 -0.79; Ru -1.41 -1.19 -0.79; Ru 1.38 1.45 -0.35; Ru -1.38 1.45 -0.35; Ru 0.00 0.36 -2.51; Ru 1.35 -2.23 1.56; Ru -1.36 -2.23 1.56; Ru 0.00 2.65 1.58; Ru 2.73 0.01 1.62; Ru -2.73 0.01 1.62; Ru 0.00 -3.44 -0.33; Ru 0.00 -2.29 -2.78; Ru 2.72 0.36 -2.47; Ru -2.72 0.36 -2.47; Ru 0.00 3.73 -0.73; Ru -1.36 2.60 -2.76; Ru 1.36 2.60 -2.76; Ru 1.38 1.48 3.50; Ru -1.38 1.48 3.50; Ru 2.69 2.63 1.55; Ru -2.69 2.63 1.55; Ru 1.37 -1.12 3.86; Ru -1.37 -1.12 3.86; Ru -4.04 -1.12 -0.74; Ru 4.04 -1.12 -0.74; Ru 4.04 1.44 -0.33; Ru -4.04 1.44 -0.33; Ru -2.71 -2.27 -2.78; Ru 2.71 -2.27 -2.78; Ru -1.35 -0.78 -4.48; Ru 1.35 -0.78 -4.48; Ru 0.00 -3.40 3.45; Ru 0.00 1.47 -4.84; Ru 0.00 3.76 3.86; Ru 4.06 1.47 3.45; Ru -4.06 1.47 3.45; Ru 0.00 0.38 5.56; Ru 5.41 0.02 1.56; Ru -5.41 0.02 1.56; Ru 4.05 -1.10 3.84; Ru -4.05 -1.10 3.84; Ru -2.70 1.47 -4.84; Ru 2.70 1.47 -4.84; Ru 5.41 0.34 -2.43; Ru -5.41 0.34 -2.43; Ru 0.00 4.08 -4.48; Ru -1.35 -3.40 -4.83; Ru 1.35 -3.40 -4.83; Ru -4.06 -0.78 -4.49; Ru 4.06 -0.78 -4.49; Ru 2.70 0.37 5.56; Ru -2.70 0.37 5.56; Ru 0.00 -2.25 5.87; Ru -1.35 2.62 5.88; Ru 1.35 2.62 5.88; Ru 0.00 -1.90 -6.53; Ru 2.71 -2.25 5.88; Ru -2.71 -2.25 5.88; Ru -1.35 0.34 -6.88; Ru 1.35 0.34 -6.88; Ru -1.35 2.96 -6.53; Ru 1.35 2.96 -6.53; Ru -2.70 -1.90 -6.53; Ru 2.71 -1.90 -6.53; Ru 1.35 -0.76 7.59; Ru -1.35 -0.76 7.59; Ru 5.40 0.37 5.55; Ru -5.41 0.37 5.55; Ru -4.05 0.34 -6.88; Ru 4.06 0.34 -6.88; Ru 0.00 1.49 7.94; Ru 0.00 -4.52 -6.88; Ru -2.70 1.48 7.94; Ru 2.70 1.48 7.94; Ru 0.00 4.11 7.59; Ru -4.06 -0.76 7.59; Ru 4.06 -0.76 7.59; Ru -1.35 -3.38 7.93; Ru 1.35 -3.38 7.93; Ru 0.00 1.83 -8.59; Ru 0.00 -0.79 -8.91; Ru -2.70 1.83 -8.59; Ru 2.70 1.83 -8.59; Ru -1.35 -3.03 -8.59; Ru 1.35 -3.03 -8.59; Ru -2.70 -0.79 -8.91; Ru 2.71 -0.79 -8.91; Ru 0.00 -1.89 9.63; Ru -1.35 0.35 9.98; Ru 1.35 0.35 9.98; Ru -1.35 2.98 9.64; Ru 1.35 2.98 9.64; Ru -2.70 -1.89 9.64; Ru 2.71 -1.89 9.63; Ru -5.41 -0.78 -8.91; Ru 5.41 -0.79 -8.91; Ru -1.35 0.71 -10.61; Ru 1.35 0.71 -10.61; Ru -4.05 0.36 9.98; Ru 4.06 0.36 9.98; Ru 0.00 -4.51 9.98; Ru -1.35 -1.87 -10.99; Ru 1.36 -1.87 -10.99; Ru -4.05 0.71 -10.61; Ru 4.06 0.71 -10.61; Ru 0.00 -4.16 -10.61; Ru 0.00 2.99 -10.99; Ru 0.00 1.84 11.69; Ru -4.05 -1.87 -10.99; Ru 4.06 -1.87 -10.99; Ru 0.00 -0.78 12.02; Ru -2.70 1.84 11.70; Ru 2.71 1.84 11.70; Ru -1.35 -3.02 11.70; Ru 1.35 -3.02 11.70; Ru -2.70 -0.78 12.02; Ru 2.71 -0.78 12.02; Ru 0.00 -0.44 -12.88; Ru -1.35 1.80 -12.88; Ru 1.36 1.80 -12.88; Ru -2.70 -0.44 -12.88; Ru 2.71 -0.44 -12.88; Ru -5.41 -0.78 12.02; Ru 5.41 -0.78 12.02; Ru 0.00 -3.06 -12.88; Ru -4.05 1.80 -12.88; Ru 4.06 1.80 -12.88; Ru -1.35 0.71 13.71; Ru 1.35 0.71 13.71; Ru -5.41 -0.44 -12.88; Ru 5.41 -0.44 -12.88; Ru -1.35 -1.87 14.10; Ru 1.36 -1.87 14.10; Ru -4.06 0.71 13.71; Ru 4.06 0.71 13.71; Ru 0.00 -4.15 13.71; Ru 0.00 2.99 14.10; Ru -4.05 -1.87 14.10; Ru 4.06 -1.87 14.10"}, "run_times": ["relaxations with the learned potential PET-MAD, which propose the guest's sites, 3 runs (96 to 140 atoms): 95 to 171 s each on 16 vCPUs (AMD EPYC, Intel Xeon).", "r²SCAN relaxation, 5 runs (96 to 140 atoms): 80 to 244 s each on 8 vCPUs (AMD EPYC).", "r²SCAN single point, with a search for lower electronic states, in the DFT code, 3 runs (96 to 97 atoms): 664 to 996 s each on 8 vCPUs (AMD EPYC).", "PBEsol stresses of the perfect crystal, for its lattice, in the DFT code (2 atoms): 13 s on 16 vCPUs (AMD EPYC).", "PBEsol single point, with a search for lower electronic states, in the DFT code, 2 runs (96 to 97 atoms): 510 to 578 s each on 8 vCPUs (AMD EPYC).", "RPBE stresses of the perfect crystal, for its lattice, in the DFT code (2 atoms): 13 s on 16 vCPUs (AMD EPYC).", "RPBE single point, with a search for lower electronic states, in the DFT code, 2 runs (96 to 97 atoms): 440 to 588 s each on 8 vCPUs (AMD EPYC).", "r²SCAN relaxation, 6 runs (140 to 141 atoms): 12 to 19 s each on one H100.", "r²SCAN relaxation, 6 runs (140 to 141 atoms): 12 to 122 s each on one H200.", "r²SCAN single point, with a search for lower electronic states, in the DFT code, 5 runs (140 to 141 atoms): 51 to 116 s each on one H100.", "r²SCAN single point, with a search for lower electronic states, in the DFT code, 4 runs (140 to 141 atoms): 49 to 136 s each on one H200.", "PBEsol single point, with a search for lower electronic states, in the DFT code, 3 runs (140 to 141 atoms): 25 to 46 s each on one H100.", "RPBE single point, with a search for lower electronic states, in the DFT code, 4 runs (140 to 141 atoms): 32 to 57 s each on one H100.", "r²SCAN relaxation (140 atoms): 265 s on 16 vCPUs (AMD EPYC).", "PBEsol single point, with a search for lower electronic states, in the DFT code (140 atoms): 40 s on one H200."]}